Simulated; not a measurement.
{"property": "segregation of a dopant, solute or vacancy to a planar fault", "host": "SiC", "host_structure": "4H", "fault": "stacking fault (4,1) on (0 0 0 1)", "guest": "interstitial Cu, at a charge of +1", "series": ["Interstitials at the stacking fault (4,1) on (0 0 0 1) in 4H-SiC"], "definition": "A segregation energy is that of the cell with the guest at a site, less that with it at the reference, 9.1 Å from the fault's middle. A negative one means that the fault binds the guest. The fault's numbers are Zhdanov's, counted towards the Si face. The cell has a uniform background of opposite charge, and no free carriers. The record is for this charge alone, which needn't be the stable one. The fault is polar: in r²SCAN an electron's potential energy steps by −0.068 eV across it, as the height rises towards the cation face. So a positive guest lies 0.068 eV higher anywhere above the fault, until free carriers screen the step. Its energies are shifted to count from the crystal on the other side, with the repeated cell's own field taken out. Every method takes r²SCAN's step, so they agree more than they otherwise would. ", "method": "r²SCAN in VASP 6.6.1, with plane waves and PAW, in a fixed periodic cell of 216 sites, in which the faults lie 23 Å apart and the guest 10.7 Å from its images. The learned potential PET-MAD, which knows no charge, relaxed 37 starts, in the empty spheres and bonds near the fault and far from it. r²SCAN relaxed every atom from 29 starts, among them the potential's lowest forms, shaken and without symmetry. It took the PAW files C, Si and Cu, and our own optimiser moved the atoms. Any Bader charges are critic2's, on VASP's grid, and any moments are within the PAW spheres. The plane waves had a cutoff of 500 eV, with Gaussian smearing of 0.01 eV, and energies are taken to zero width. The k-mesh was 2×2×1, shifted off Γ. Each final structure was run with and without spin, unless it had closed shells and a gap of over 0.4 eV, and the lower state kept. HSE06 and PBEsol repeated the main sites as single points on r²SCAN's structures, at 500 and 500 eV. The structures were scaled by 1.001 for PBEsol, which brings the pure host to that functional's own volume. HSE06 began from r²SCAN's spin, at the one k-point (¼, ¼, ¼) and with a coarser grid for the orbitals, and its energies add r²SCAN's change from those to its own mesh and grid. There is no spin–orbit coupling, and no vibration or temperature. Neighbours are listed out to 2.30 Å, or to 1.22 times the nearest one's distance if that is more. The clean fault's and the perfect crystal's values are from smaller cells, with their own meshes and cutoffs. VASP's warning BRMIX is harmless where it comes from starting a charged cell with neutral atoms' densities.", "known_errors": "No segregation energy has been checked against a measurement. Wider or longer cells moved ten guests' energies by 0.003 eV (3%) on average, and at most by 0.019. A search with about three times the starts, and harder shakes, changed one of 32 cases drawn at random by over 0.01 eV: an interstitial H, by 0.08. None of those guests had a lone pair. Any checks and tests that are quoted were made in another program, our DFT code, on like cells. On 33 cases in semiconductors, the two programs' segregation energies differed on average by 0.005 eV (2%) in r²SCAN and 0.004 (2%) in HSE06, and at most by 0.04 of 1.5 eV.", "segregation_energy_on_the_lowest_site_found_near_the_fault's_middle_eV": {"r2SCAN": 0.009, "HSE06": 0.008, "PBEsol": 0.005}, "agreement": "Every method is within 0.01 of zero.", "sites": [{"height_ang": -0.96, "segregation_energy_eV": {"r2SCAN": 0.055, "HSE06": 0.057, "PBEsol": 0.05}, "r2SCAN": {"neighbours_ang": "4 C at 1.966, 3 Si at 2.297, 3 Si at 2.302", "bader_charge_e": 0.3, "gap_on_a_mesh_that_misses_the_band_edges_eV": 2.34}}, {"height_ang": 0.96, "segregation_energy_eV": {"r2SCAN": 1.703}, "r2SCAN": {"neighbours_ang": "1 Si at 2.077, 3 Si at 2.086, 3 C at 2.201, 3 C at 2.228", "bader_charge_e": 0.2, "gap_on_a_mesh_that_misses_the_band_edges_eV": 2.23}}, {"height_ang": 1.55, "segregation_energy_eV": {"r2SCAN": 0.107}, "r2SCAN": {"neighbours_ang": "3 C at 1.965, 1 C at 1.968, 3 Si at 2.294, 3 Si at 2.307", "bader_charge_e": 0.3, "gap_on_a_mesh_that_misses_the_band_edges_eV": 2.34}}, {"height_ang": -1.56, "segregation_energy_eV": {"r2SCAN": 1.657}, "r2SCAN": {"neighbours_ang": "1 Si at 2.073, 2 Si at 2.084, 1 Si at 2.089, 1 C at 2.197, 1 C at 2.202, 1 C at 2.207, 1 C at 2.224, 2 C at 2.231", "bader_charge_e": 0.2, "gap_on_a_mesh_that_misses_the_band_edges_eV": 2.24}}, {"height_ang": -3.45, "segregation_energy_eV": {"r2SCAN": 0.009, "HSE06": 0.008, "PBEsol": 0.005}, "r2SCAN": {"neighbours_ang": "3 C at 1.962, 1 C at 1.975, 3 Si at 2.293, 3 Si at 2.305", "bader_charge_e": 0.3, "gap_on_a_mesh_that_misses_the_band_edges_eV": 2.37}}, {"height_ang": -4.05, "segregation_energy_eV": {"r2SCAN": 1.638}, "r2SCAN": {"neighbours_ang": "1 Si at 2.065, 3 Si at 2.089, 2 C at 2.192, 1 C at 2.195, 3 C at 2.237", "bader_charge_e": 0.2, "gap_on_a_mesh_that_misses_the_band_edges_eV": 2.34}}, {"height_ang": 4.11, "segregation_energy_eV": {"r2SCAN": 0.44}, "r2SCAN": {"neighbours_ang": "3 C at 1.953, 3 Si at 2.288, 3 Si at 2.301", "bader_charge_e": 0.3, "gap_on_a_mesh_that_misses_the_band_edges_eV": 2.28}}, {"height_ang": -8.49, "segregation_energy_eV": {"r2SCAN": 0.003}, "r2SCAN": {"neighbours_ang": "3 C at 1.963, 1 C at 1.973, 3 Si at 2.297, 3 Si at 2.303", "bader_charge_e": 0.3, "gap_on_a_mesh_that_misses_the_band_edges_eV": 2.57}}, {"height_ang": 8.53, "segregation_energy_eV": {"r2SCAN": 1.686}, "r2SCAN": {"neighbours_ang": "1 Si at 2.068, 3 Si at 2.089, 3 C at 2.193, 3 C at 2.236", "bader_charge_e": 0.2, "gap_on_a_mesh_that_misses_the_band_edges_eV": 2.54}}, {"height_ang": -9.09, "segregation_energy_eV": {"r2SCAN": 1.615}, "r2SCAN": {"neighbours_ang": "1 Si at 2.066, 3 Si at 2.089, 3 C at 2.191, 3 C at 2.238", "bader_charge_e": 0.2, "gap_on_a_mesh_that_misses_the_band_edges_eV": 2.57}}, {"height_ang": 9.13, "role": "the reference", "stands_at_eV": 0.068, "r2SCAN": {"neighbours_ang": "3 C at 1.962, 1 C at 1.974, 3 Si at 2.296, 3 Si at 2.303", "bader_charge_e": 0.3, "gap_on_a_mesh_that_misses_the_band_edges_eV": 2.58}}, {"height_ang": -10.99, "segregation_energy_eV": {"r2SCAN": 0.322}, "r2SCAN": {"neighbours_ang": "3 C at 1.954, 3 Si at 2.287, 3 Si at 2.299", "bader_charge_e": 0.3, "gap_on_a_mesh_that_misses_the_band_edges_eV": 2.6}}], "clean_fault_r2SCAN": {"energy_mJ_per_m2": 15.2, "expansion_along_the_normal_ang": -0.001, "volume_for_each_site_ang3": 10.31}, "perfect_crystal_r2SCAN": {"space_group": "P6_3mc (186)", "unstrained_cell_to_which_the_indices_refer": {"a_ang": 3.076, "b_ang": 3.076, "c_ang": 10.071, "alpha": 90.0, "beta": 90.0, "gamma": 120.0}, "bulk_modulus_at_fixed_shape_and_sites_GPa": 228, "unstrained_gap_on_its_own_denser_mesh_eV": 2.61}, "structures_r2SCAN": {"about": "The atoms are those nearest the guest, in Å from it, with z along the fault's normal.", "cell_ang": [[9.228, -5.328, 0.0], [0.0, 10.655, 0.0], [0.0, 0.0, 22.658]], "at_a_height_of_-3.45_ang": ["Cu 0.000 0.000 0.000", "C 1.604 0.928 0.644", "C 0.000 -1.852 0.645", "C -1.605 0.928 0.644", "C 0.000 0.001 -1.975", "Si 1.623 -0.936 1.320", "Si -1.624 -0.936 1.320", "Si 0.000 1.876 1.320", "Si 0.000 -1.870 -1.347", "Si 1.620 0.937 -1.347", "Si -1.620 0.936 -1.347"], "at_the_reference": ["Cu 0.000 0.000 0.000", "C 1.604 0.926 0.648", "C -1.604 0.926 0.648", "C 0.000 -1.853 0.648", "C 0.000 0.000 -1.974", "Si -1.622 -0.937 1.328", "Si 0.000 1.873 1.329", "Si 1.622 -0.937 1.328", "Si 1.620 0.935 -1.344", "Si 0.000 -1.870 -1.344", "Si -1.620 0.935 -1.344"]}, "run_times": ["r²SCAN relaxation of the perfect crystal, in VASP (8 atoms): 614 s on 16 vCPUs (AMD EPYC).", "r²SCAN relaxation of a fault, with single points of it and of the perfect crystal, in VASP, 2 runs (18 to 42 atoms): 239 to 619 s each on 32 vCPUs (AMD EPYC, Intel Xeon).", "a search of a guest's sites and forms on the learned potential PET-MAD (216 atoms): 357 s on 16 vCPUs (AMD EPYC).", "r²SCAN runs of the wide cell without a guest, in VASP, 2 runs (216 atoms): 678 to 3,154 s each on 32 vCPUs (AMD EPYC).", "r²SCAN relaxation and single point of a guest at one site, in VASP, 29 runs (217 atoms): 1,771 to 6,367 s each on 32 vCPUs (AMD EPYC, Intel Xeon).", "HSE06 single points on r²SCAN's structures, in VASP, 3 runs (217 atoms): 1,283 to 1,447 s each on 32 vCPUs (AMD EPYC, Intel Xeon).", "PBEsol search for the perfect crystal's volume, in VASP (8 atoms): 41 s on 16 vCPUs (AMD EPYC).", "PBEsol single points on r²SCAN's structures, in VASP, 3 runs (217 atoms): 355 to 526 s each on 32 vCPUs (AMD EPYC)."]}